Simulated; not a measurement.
{"subject": "Diffusion of N along the Σ7 (21-30)[0001] symmetric tilt boundary of Ru (hcp)", "series": ["Solutes and the host's own atoms diffusing along the Σ7 (21-30)[0001] symmetric tilt boundary of Ru (hcp), in which the moving element changes", "Diffusion of N along grain boundaries of Ru (hcp), in which the boundary changes", "Diffusion of N along the Σ7 (21-30)[0001] symmetric tilt boundary of metals, in which the host changes"], "method": "Plane-wave PAW r²SCAN, at a cutoff of 510 eV, with no spin–orbit coupling, zero-point energy, tunnelling or entropy. The periodic cell has 108 sites and one defect, 8.3 Å from its images. Its size is fixed, as are the atoms at its second boundary, 12.2 Å away. The perfect crystal's cell has 96 sites, and meshes that are about as dense. A learned potential proposed the defect's forms and the hops between them, some of several atoms at once, within about 4.5 Å of the boundary. An optimiser of ours then relaxed on r²SCAN's forces the forms that might be lowest, and the forms and saddles of the lowest routes, aiming at 0.03 eV/Å, on 6 k-points and with a Gaussian smearing of 0.25 eV. Those runs had no spin. Hops in which atoms pass from site to site in a ring round the cell were left out. Each relaxed hop was traced from end to end, in steps that move no atom by more than about 1 Å, so a short one may have no points but its ends and its top. No frequencies were calculated. Each energy is a single point on 39 k-points, with a search for lower electronic states, extrapolated from a smearing of 0.15 eV. There the program solves a few k-points and interpolates to the rest, and the search's trials take a coarser mesh. The other methods are such single points on r²SCAN's deciding structures, on 39 k-points, scaled to their own volume of Ru: PBEsol (480 eV, lengths × 0.9954) and RPBE (480 eV, lengths × 1.0116). Lengths, charges and moments are r²SCAN's. A route is a chain of hops that carries N on without end, at least partly along the named direction, and its migration barrier is its highest point over that defect's lowest form. Each activation energy counts from the lowest state in its own cell, so where the boundary binds the mover it can have a higher one than the crystal and still carry more. An activation energy adds the cost of forming that defect from the lowest state of N in the same cell, with the host's atoms taken from or given to the perfect crystal. N was made to travel only as an interstitial.", "known_errors": "In random cases without a gap, a second search, twice as hard and on another potential, changed the easiest direction's value by 0.03 eV on average (2% of the mean value), and by over 0.1 eV in 4 of 32, and the other direction's by 0.02 eV on average (1% of the mean value), and by over 0.1 eV in 3 of 32. In tests, mostly of metals' grain boundaries, a new search in a cell of about twice the area changed the easiest direction's value by 0.15 eV on average (8% of the mean value), and by over 0.1 eV in 7 of 12, and the other direction's by 0.13 eV on average (6% of the mean value), and by over 0.1 eV in 3 of 11. One ordered boundary or interface at 0 K isn't a real one, which is more disordered and has many routes.", "lab_check": "This sort missed its lab check, of activation energies in metals. Differences between guests in one metal were off by 0.41 eV, or 148% of their measured size. Differences between metals' self-diffusion were off by 0.50 eV, or 54% of their measured size. Most guests' measurements are of the triple product, which includes segregation, and were compared with the route's top over the guest in the perfect crystal. The median of three of our higher-energy boundaries stood for a polycrystal. Each was taken in its easiest direction, though a real polycrystal needs the harder ones too.", "clean_boundary": {"method": "r²SCAN", "crystal": "hcp", "sigma": 7, "disorientation_deg": 21.79, "energy_J_m2": 1.841, "excess_volume_A": 0.29, "work_of_separation_J_m2": 5.22, "roomiest_hole_radius_A": 2.02, "roomiest_hole_radius_in_the_bulk_A": 1.89, "repeat_in_coincidence_cells": 1, "found_by": "A search of 1,330 trials on interatomic potentials, ranked by the learned PET-MAD, varied the grains' slide, the boundary's number of atoms and its repeat, at the crystal's composition. r²SCAN relaxed the lowest candidates, and this is the lowest of those that ended soundly, or the simplest that ties with it."}, "in_the_perfect_crystal": [{"defect": "N on a site", "searched": {"PET-MAD": {"starts": 7, "forms": 3}, "r²SCAN": {"forms": 1}}, "forms": [{"form": "A", "N": {"neighbours_A": {"Ru": [1.98, 1.98, 1.98, 1.98, 2.05]}, "next_atom_beyond_those_A": 3.24, "Voronoi_volume_A3": 11.2, "from_the_nearest_Ru_site_A": 1.76, "Bader_charge_e": -1.04}, "over_the_lowest_form_eV": {"r²SCAN": 0.0}}], "lowest_form_over_the_lowest_state_of_N_here_eV": {"r²SCAN": 1.59, "PBEsol": 1.79, "RPBE": 1.47}}, {"defect": "N as an interstitial", "searched": {"PET-MAD": {"starts": 23, "forms": 2, "paths": 15}, "r²SCAN": {"forms": 2, "paths": 2, "further_tops_looked_at": 1}}, "forms": [{"form": "A", "N": {"neighbours_A": {"Ru": [2.01, 2.01, 2.01, 2.01, 2.01, 2.01]}, "next_atom_beyond_those_A": 3.35, "Voronoi_volume_A3": 8.1, "Bader_charge_e": -1.13}, "over_the_lowest_form_eV": {"r²SCAN": 0.0}}], "lowest_form_over_the_lowest_state_of_N_here_eV": {"r²SCAN": 0.0, "PBEsol": 0.0, "RPBE": 0.0}, "main_hops": [{"hop": 1, "between_forms": ["A", "A"], "atoms_that_move_A": [["N", 2.13]], "N_at_the_top": {"neighbours_A": {"Ru": [1.81, 1.82, 1.82]}, "next_atom_beyond_those_A": 2.66, "Voronoi_volume_A3": 9.3, "Bader_charge_e": -0.94}, "top_over_its_two_ends_eV": {"r²SCAN": [1.01, 1.01]}, "top_over_the_lowest_form_eV": {"r²SCAN": 1.01}}], "lowest_route_in_any_direction": {"hops_in_a_repeat": 2, "repeat_A": 4.26, "highest_hop": 1, "migration_barrier_eV": {"r²SCAN": 1.01, "PBEsol": 1.06, "RPBE": 0.88}}}], "at_the_boundary": [{"defect": "N on a site", "searched": {"PET-MAD": {"starts": 35, "forms": 19}, "r²SCAN": {"forms": 2}}, "forms": [{"form": "A", "N": {"height_A": 0.25, "neighbours_A": {"Ru": [2.01, 2.02, 2.08, 2.13, 2.29]}, "next_atom_beyond_those_A": 2.99, "Voronoi_volume_A3": 11.9, "from_the_nearest_Ru_site_A": 1.19, "Bader_charge_e": -1.02}, "over_the_lowest_form_eV": {"r²SCAN": 0.0}}], "lowest_form_over_the_lowest_state_of_N_here_eV": {"r²SCAN": 0.79, "PBEsol": 0.85, "RPBE": 0.76}}, {"defect": "N as an interstitial", "searched": {"PET-MAD": {"starts": 94, "forms": 39, "paths": 921}, "r²SCAN": {"forms": 16, "paths": 21, "further_tops_looked_at": 27}}, "forms": [{"form": "A", "N": {"height_A": 0.63, "neighbours_A": {"Ru": [1.93, 2.02, 2.02, 2.1, 2.14]}, "next_atom_beyond_those_A": 2.91, "Voronoi_volume_A3": 10.3, "Bader_charge_e": -1.04}, "over_the_lowest_form_eV": {"r²SCAN": 0.0}}, {"form": "B", "N": {"height_A": 0.83, "neighbours_A": {"Ru": [1.97, 1.99, 2.0, 2.09, 2.25]}, "next_atom_beyond_those_A": 2.7, "Voronoi_volume_A3": 9.9, "Bader_charge_e": -1.02}, "over_the_lowest_form_eV": {"r²SCAN": 0.2}}, {"form": "C", "N": {"height_A": 0.7, "neighbours_A": {"Ru": [1.91, 1.97, 1.97, 1.98]}, "next_atom_beyond_those_A": 2.6, "Voronoi_volume_A3": 10.5, "Bader_charge_e": -1.0}, "over_the_lowest_form_eV": {"r²SCAN": 0.33}}, {"form": "D", "N": {"height_A": 3.17, "neighbours_A": {"Ru": [1.9, 2.01, 2.04, 2.04, 2.08]}, "next_atom_beyond_those_A": 2.66, "Voronoi_volume_A3": 9.4, "Bader_charge_e": -1.05}, "host_atoms_well_off_their_sites": 2, "over_the_lowest_form_eV": {"r²SCAN": 0.94}}, {"form": "E", "N": {"height_A": 3.11, "neighbours_A": {"Ru": [1.88, 1.9, 1.91, 1.93]}, "next_atom_beyond_those_A": 2.76, "Voronoi_volume_A3": 9.7, "Bader_charge_e": -0.98}, "host_atoms_well_off_their_sites": 2, "over_the_lowest_form_eV": {"r²SCAN": 1.36}}, {"form": "F", "N": {"height_A": 0.63, "neighbours_A": {"Ru": [1.88, 1.95, 2.0, 2.07, 2.15]}, "next_atom_beyond_those_A": 2.67, "Voronoi_volume_A3": 9.4, "Bader_charge_e": -1.05}, "over_the_lowest_form_eV": {"r²SCAN": 1.5}}, {"form": "G", "N": {"height_A": 1.78, "neighbours_A": {"Ru": [1.88, 1.94, 2.02, 2.04, 2.14]}, "next_atom_beyond_those_A": 2.65, "Voronoi_volume_A3": 9.2, "Bader_charge_e": -1.05}, "host_atoms_well_off_their_sites": 2, "over_the_lowest_form_eV": {"r²SCAN": 1.56}}, {"form": "H", "N": {"height_A": 1.79, "neighbours_A": {"Ru": [1.96, 1.97, 2.0, 2.02, 2.08, 2.09]}, "next_atom_beyond_those_A": 2.98, "Voronoi_volume_A3": 8.3, "Bader_charge_e": -1.11}, "over_the_lowest_form_eV": {"r²SCAN": 1.75}}], "lowest_form_over_the_lowest_state_of_N_here_eV": {"r²SCAN": 0.0, "PBEsol": 0.0, "RPBE": 0.0}, "main_hops": [{"hop": 1, "between_forms": ["B", "C"], "atoms_that_move_A": [["N", 0.92]], "N_at_the_top": {"height_A": 0.7, "neighbours_A": {"Ru": [1.92, 1.95, 2.03, 2.24, 2.26]}, "next_atom_beyond_those_A": 2.79, "Voronoi_volume_A3": 10.6, "Bader_charge_e": -1.02}, "top_over_its_two_ends_eV": {"r²SCAN": [0.23, 0.11]}, "top_over_the_lowest_form_eV": {"r²SCAN": 0.44}}, {"hop": 2, "between_forms": ["B", "C"], "atoms_that_move_A": [["N", 1.34]], "N_at_the_top": {"height_A": 0.69, "neighbours_A": {"Ru": [1.92, 1.95, 2.03, 2.24, 2.26]}, "next_atom_beyond_those_A": 2.79, "Voronoi_volume_A3": 10.6, "Bader_charge_e": -1.02}, "top_over_its_two_ends_eV": {"r²SCAN": [0.23, 0.11]}, "top_over_the_lowest_form_eV": {"r²SCAN": 0.44}}, {"hop": 3, "between_forms": ["A", "A"], "atoms_that_move_A": [["N", 1.26]], "N_at_the_top": {"height_A": 0.6, "neighbours_A": {"Ru": [1.95, 1.96, 2.06, 2.1, 2.22, 2.24]}, "next_atom_beyond_those_A": 2.94, "Voronoi_volume_A3": 9.3, "Bader_charge_e": -1.09}, "top_over_its_two_ends_eV": {"r²SCAN": [0.5, 0.5]}, "top_over_the_lowest_form_eV": {"r²SCAN": 0.5}}, {"hop": 4, "between_forms": ["A", "B"], "atoms_that_move_A": [["N", 1.74]], "N_at_the_top": {"height_A": 0.12, "neighbours_A": {"Ru": [1.86, 1.88, 1.91]}, "next_atom_beyond_those_A": 2.54, "Voronoi_volume_A3": 11.4, "Bader_charge_e": -0.92}, "top_over_its_two_ends_eV": {"r²SCAN": [0.61, 0.41]}, "top_over_the_lowest_form_eV": {"r²SCAN": 0.61}}, {"hop": 5, "between_forms": ["D", "E"], "atoms_that_move_A": [["N", 1.95]], "N_at_the_top": {"height_A": 3.14, "neighbours_A": {"Ru": [1.84, 1.88, 1.89]}, "next_atom_beyond_those_A": 2.38, "Voronoi_volume_A3": 9.8, "Bader_charge_e": -0.98}, "top_over_its_two_ends_eV": {"r²SCAN": [0.81, 0.39]}, "top_over_the_lowest_form_eV": {"r²SCAN": 1.75}}, {"hop": 6, "between_forms": ["H", "G"], "atoms_that_move_A": [["Ru", 0.85], ["Ru", 0.8]], "Ru_at_the_top": {"height_A": 0.94, "neighbours_A": {"Ru": [2.6, 2.66, 2.66, 2.68, 2.72, 2.78, 2.84, 2.92, 2.95, 3.02, 3.1, 3.12, 3.14]}, "next_atom_beyond_those_A": 3.57, "Voronoi_volume_A3": 16.3, "Bader_charge_e": 0.02}, "top": "Its higher end, as no barrier was found between the two.", "top_over_its_two_ends_eV": {"r²SCAN": [0.0, 0.19]}, "top_over_the_lowest_form_eV": {"r²SCAN": 1.75}}, {"hop": 7, "between_forms": ["E", "H"], "atoms_that_move_A": [["N", 1.67], ["Ru", 0.85], ["Ru", 0.85]], "N_at_the_top": {"height_A": 2.55, "neighbours_A": {"Ru": [1.86, 1.89, 1.92]}, "next_atom_beyond_those_A": 2.2, "Voronoi_volume_A3": 9.4, "Bader_charge_e": -1.01}, "top_over_its_two_ends_eV": {"r²SCAN": [0.46, 0.07]}, "top_over_the_lowest_form_eV": {"r²SCAN": 1.82}}, {"hop": 8, "between_forms": ["F", "B"], "atoms_that_move_A": [["N", 2.29]], "N_at_the_top": {"height_A": 0.64, "neighbours_A": {"Ru": [1.84, 1.87, 1.88]}, "next_atom_beyond_those_A": 2.58, "Voronoi_volume_A3": 10.7, "Bader_charge_e": -0.96}, "top_over_its_two_ends_eV": {"r²SCAN": [0.33, 1.63]}, "top_over_the_lowest_form_eV": {"r²SCAN": 1.83}}], "lowest_route_along_[0001]": {"hops_in_a_repeat": 5, "repeat_A": {"[0001]": 4.26, "[4-510]": 0.0}, "highest_hop": 4, "migration_barrier_eV": {"r²SCAN": 0.61, "PBEsol": 0.63, "RPBE": 0.5}}, "lowest_route_along_[4-510]": {"hops_in_a_repeat": 10, "repeat_A": {"[0001]": 0.0, "[4-510]": 7.15}, "highest_hop": 8, "migration_barrier_eV": {"r²SCAN": 1.83, "PBEsol": 1.94, "RPBE": 1.67}}}], "result": {"in the perfect crystal": {"carried_in_r²SCAN_by": "N as an interstitial", "activation_energy_eV": {"r²SCAN": 1.01, "PBEsol": 1.06, "RPBE": 0.88}}, "along [0001]": {"carried_in_r²SCAN_by": "N as an interstitial", "activation_energy_eV": {"r²SCAN": 0.61, "PBEsol": 0.63, "RPBE": 0.5}}, "along [4-510]": {"carried_in_r²SCAN_by": "N as an interstitial", "activation_energy_eV": {"r²SCAN": 1.83, "PBEsol": 1.94, "RPBE": 1.67}}, "segregation_energy_eV_negative_if_bound": {"r²SCAN": -1.74, "PBEsol": -1.75, "RPBE": -1.58}, "easiest_top_over_the_lowest_state_in_the_perfect_crystal_eV": {"r²SCAN": -1.13, "PBEsol": -1.12, "RPBE": -1.08}, "easiest_direction_less_the_perfect_crystal_eV": {"r²SCAN": -0.4, "PBEsol": -0.44, "RPBE": -0.38}, "agreement": "The methods agree on the sign. In r²SCAN, PBEsol and RPBE the activation energy is lower along the boundary. They span 0.06 eV, or 14% of the largest.", "with_the_segregation_energy_counted": {"about": "That difference plus the segregation energy is the change in the activation energy of the flux of N, while it's dilute and in equilibrium with the perfect crystal. A strongly bound one soon fills its sites, and then gains less.", "easiest_direction_less_the_perfect_crystal_eV": {"r²SCAN": -2.13, "PBEsol": -2.18, "RPBE": -1.96}, "agreement": "The methods agree on the sign. In r²SCAN, PBEsol and RPBE that flux has a lower activation energy along the boundary. They span 0.22 eV, or 10% of the largest."}, "log10_rates": {"about": "The common logarithm of (kT/h) exp(−E/kT), per second, with that activation energy as E. The prefactor is assumed, and entropies and correlation are left out, so it may be off by a few powers of ten.", "at_100_C": {"easiest direction": {"r²SCAN": 4.7, "PBEsol": 4.4, "RPBE": 6.1, "spread": 1.7}, "perfect crystal": {"r²SCAN": -0.8, "PBEsol": -1.4, "RPBE": 1.0, "spread": 2.4}}, "at_400_C": {"easiest direction": {"r²SCAN": 8.6, "PBEsol": 8.4, "RPBE": 9.4, "spread": 1.0}, "perfect crystal": {"r²SCAN": 5.6, "PBEsol": 5.2, "RPBE": 6.6, "spread": 1.4}}}}, "structures": {"of": "N as an interstitial, at the boundary, relaxed in r²SCAN", "cell_A": [[4.2623, 7.1544, 0.0], [-4.2623, 7.1544, 0.0], [0.0, 0.0, 24.4834]], "boundary_at_z_A": 12.24, "symbols": "Ru Ru Ru Ru Ru Ru Ru Ru Ru Ru Ru Ru Ru Ru Ru Ru Ru Ru Ru Ru Ru Ru Ru Ru Ru Ru Ru Ru Ru Ru Ru Ru Ru Ru Ru Ru Ru Ru Ru Ru Ru Ru Ru Ru Ru Ru Ru Ru Ru Ru Ru Ru Ru Ru Ru Ru Ru Ru Ru Ru Ru Ru Ru Ru Ru Ru Ru Ru Ru Ru Ru Ru Ru Ru Ru Ru Ru Ru Ru Ru Ru Ru Ru Ru Ru Ru Ru Ru Ru Ru Ru Ru Ru Ru Ru Ru Ru Ru Ru Ru Ru Ru Ru Ru Ru Ru Ru Ru N", "lowest_form_A": [[1.07, 2.71, 0.56], [3.2, 4.31, 0.59], [1.07, 0.13, 0.99], [3.2, 1.68, 1.77], [1.07, 2.33, 22.51], [3.2, 6.45, 23.43], [1.07, 4.99, 23.68], [3.2, 1.66, 23.88], [1.07, 9.87, 0.56], [3.2, 11.46, 0.59], [1.07, 7.28, 0.99], [3.2, 8.84, 1.77], [1.07, 9.48, 22.51], [3.2, 13.6, 23.43], [1.07, 12.14, 23.68], [3.2, 8.81, 23.88], [1.06, 4.82, 2.06], [3.2, 6.3, 2.33], [1.06, 2.24, 3.12], [3.2, 3.79, 3.29], [1.06, 6.86, 3.82], [3.2, 1.22, 4.28], [1.06, 4.3, 4.76], [3.19, 5.85, 5.02], [1.06, 1.74, 5.73], [3.19, 3.28, 5.98], [1.06, 6.36, 6.5], [3.19, 0.73, 6.9], [1.06, 3.82, 7.43], [3.19, 5.34, 7.67], [1.06, 1.25, 8.37], [3.19, 2.78, 8.65], [1.05, 5.87, 9.1], [3.19, 0.24, 9.55], [1.05, 3.3, 10.12], [3.19, 4.82, 10.24], [1.02, 0.8, 11.11], [3.17, 2.3, 11.36], [1.1, 5.47, 11.61], [3.2, 4.48, 12.81], [1.07, 2.9, 12.84], [3.33, 7.05, 13.16], [1.14, 5.48, 14.04], [3.18, 2.36, 14.32], [1.06, 0.87, 14.6], [3.21, 4.88, 15.42], [1.07, 3.36, 15.57], [3.2, 0.3, 16.13], [1.07, 5.93, 16.55], [3.21, 2.84, 17.03], [1.07, 1.31, 17.3], [3.2, 5.43, 17.99], [1.07, 3.9, 18.24], [3.2, 0.8, 18.76], [1.07, 6.44, 19.18], [3.2, 3.36, 19.7], [1.07, 1.83, 19.92], [3.2, 5.91, 20.65], [1.07, 4.38, 20.93], [3.2, 1.32, 21.35], [1.07, 6.95, 21.8], [3.2, 3.9, 22.4], [1.06, 11.97, 2.06], [3.2, 13.46, 2.33], [1.06, 9.4, 3.12], [3.2, 10.94, 3.29], [1.06, 14.01, 3.82], [3.19, 8.38, 4.28], [1.06, 11.46, 4.76], [3.19, 13.0, 5.03], [1.06, 8.9, 5.73], [3.19, 10.43, 5.98], [1.06, 13.52, 6.51], [3.19, 7.88, 6.91], [1.06, 10.97, 7.43], [3.19, 12.5, 7.67], [1.06, 8.41, 8.36], [3.19, 9.94, 8.65], [1.07, 13.03, 9.11], [3.19, 7.38, 9.54], [1.07, 10.44, 10.12], [3.18, 11.98, 10.27], [1.09, 7.95, 11.18], [3.19, 9.43, 11.4], [1.03, 12.64, 11.63], [3.18, 11.64, 12.83], [1.07, 10.08, 12.83], [2.76, 14.27, 12.86], [1.04, 12.61, 14.04], [3.2, 9.51, 14.32], [1.1, 8.02, 14.53], [3.2, 12.05, 15.4], [1.08, 10.5, 15.56], [3.2, 7.46, 16.08], [1.08, 13.1, 16.54], [3.2, 10.01, 17.02], [1.08, 8.46, 17.3], [3.2, 12.58, 18.0], [1.07, 11.05, 18.24], [3.2, 7.95, 18.77], [1.07, 13.59, 19.18], [3.2, 10.52, 19.7], [1.07, 8.98, 19.92], [3.2, 13.06, 20.65], [1.07, 11.54, 20.92], [3.2, 8.47, 21.35], [1.07, 14.11, 21.8], [3.2, 11.05, 22.41], [0.43, 7.07, 12.87]], "top_of_the_easiest_route_A": [[1.07, 2.71, 0.56], [3.2, 4.31, 0.59], [1.07, 0.13, 0.99], [3.2, 1.68, 1.77], [1.07, 2.33, 22.51], [3.2, 6.45, 23.43], [1.07, 4.99, 23.68], [3.2, 1.66, 23.88], [1.07, 9.87, 0.56], [3.2, 11.46, 0.59], [1.07, 7.28, 0.99], [3.2, 8.84, 1.77], [1.07, 9.48, 22.51], [3.2, 13.6, 23.43], [1.07, 12.14, 23.68], [3.2, 8.81, 23.88], [1.07, 4.81, 2.06], [3.2, 6.3, 2.33], [1.07, 2.23, 3.12], [3.21, 3.78, 3.29], [1.08, 6.84, 3.82], [3.21, 1.2, 4.27], [1.08, 4.29, 4.76], [3.21, 5.83, 5.02], [1.08, 1.72, 5.72], [3.22, 3.25, 5.97], [1.09, 6.34, 6.5], [3.22, 0.7, 6.9], [1.09, 3.78, 7.43], [3.22, 5.32, 7.66], [1.09, 1.22, 8.36], [3.23, 2.75, 8.64], [1.08, 5.83, 9.1], [3.21, 0.2, 9.51], [1.08, 3.24, 10.11], [3.26, 4.77, 10.24], [1.1, 0.71, 11.18], [3.2, 2.25, 11.37], [1.15, 5.34, 11.6], [3.22, 4.44, 12.82], [1.08, 2.87, 12.84], [3.19, 7.04, 13.24], [1.06, 5.48, 14.02], [3.18, 2.36, 14.35], [1.0, 0.88, 14.66], [3.17, 4.93, 15.39], [1.04, 3.4, 15.56], [3.17, 0.33, 16.14], [1.04, 5.96, 16.55], [3.17, 2.87, 17.03], [1.04, 1.34, 17.3], [3.18, 5.44, 18.0], [1.05, 3.91, 18.25], [3.18, 0.82, 18.78], [1.05, 6.45, 19.18], [3.18, 3.38, 19.7], [1.05, 1.85, 19.93], [3.19, 5.92, 20.66], [1.06, 4.39, 20.93], [3.19, 1.32, 21.36], [1.06, 6.96, 21.81], [3.19, 3.9, 22.41], [1.07, 11.97, 2.06], [3.2, 13.45, 2.33], [1.07, 9.39, 3.12], [3.21, 10.94, 3.29], [1.08, 14.0, 3.82], [3.21, 8.36, 4.28], [1.08, 11.44, 4.76], [3.21, 12.98, 5.02], [1.08, 8.87, 5.72], [3.22, 10.41, 5.97], [1.09, 13.49, 6.5], [3.22, 7.86, 6.9], [1.09, 10.94, 7.42], [3.22, 12.47, 7.66], [1.1, 8.38, 8.36], [3.23, 9.91, 8.65], [1.11, 12.98, 9.09], [3.24, 7.33, 9.52], [1.1, 10.41, 10.13], [3.21, 11.94, 10.26], [1.16, 7.95, 11.02], [3.25, 9.36, 11.4], [1.07, 12.66, 11.63], [3.16, 11.59, 12.82], [1.06, 10.01, 12.83], [3.04, 14.15, 13.42], [1.02, 12.61, 14.04], [3.17, 9.52, 14.32], [1.05, 8.02, 14.65], [3.17, 12.1, 15.38], [1.04, 10.55, 15.58], [3.17, 7.47, 16.11], [1.04, 13.12, 16.55], [3.18, 10.03, 17.03], [1.05, 8.49, 17.29], [3.18, 12.6, 18.0], [1.05, 11.06, 18.24], [3.18, 7.98, 18.77], [1.05, 13.61, 19.18], [3.18, 10.53, 19.7], [1.05, 9.0, 19.92], [3.18, 13.07, 20.65], [1.06, 11.55, 20.93], [3.19, 8.48, 21.36], [1.06, 14.12, 21.81], [3.19, 11.06, 22.41], [0.12, 6.86, 12.12]]}, "run_times": ["search for forms and paths on the learned potential PET-MAD, 23 runs (96 to 109 atoms): 2 to 1,937 s each on 8 vCPUs (AMD EPYC, Intel Xeon).", "search for forms and paths on the learned potential PET-MAD (109 atoms): 2,976 s on 16 vCPUs (AMD EPYC).", "r²SCAN relaxations of forms, paths and saddles in the DFT code, 61 runs (96 to 109 atoms): 107 to 3,941 s each on 8 vCPUs (AMD EPYC, AMD EPYC 9755, Intel Xeon).", "r²SCAN single point, with a search for lower electronic states, in the DFT code, 17 runs (108 to 109 atoms): 38 to 55 s each on one H100.", "PBEsol stresses of the perfect crystal, for its lattice, in the DFT code (2 atoms): 13 s on 16 vCPUs (AMD EPYC).", "PBEsol single point, with a search for lower electronic states, in the DFT code, 6 runs (108 to 109 atoms): 20 to 25 s each on one H100.", "RPBE stresses of the perfect crystal, for its lattice, in the DFT code (2 atoms): 13 s on 16 vCPUs (AMD EPYC).", "RPBE single point, with a search for lower electronic states, in the DFT code, 6 runs (108 to 109 atoms): 22 to 27 s each on one H100.", "r²SCAN single point, with a search for lower electronic states, in the DFT code, 4 runs (96 to 97 atoms): 584 to 807 s each on 8 vCPUs (AMD EPYC).", "PBEsol single point, with a search for lower electronic states, in the DFT code, 4 runs (96 to 97 atoms): 351 to 420 s each on 8 vCPUs (AMD EPYC).", "RPBE single point, with a search for lower electronic states, in the DFT code, 4 runs (96 to 97 atoms): 338 to 365 s each on 8 vCPUs (AMD EPYC)."]}